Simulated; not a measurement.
{"series": "Adsorption of H2O on hydroxylated (0001) faces of semiconductors, beyond DFT", "what_changes": "the compound", "about": "These values are gathered from the members' own records, and the series may have further members that aren't given here. A pair of members is compared in the methods that have both. The methods disagree on it if two put it in opposite orders, each by more than any stated margin, and it's otherwise too close to tell if one is within that margin. Signs are counted likewise. A percentage is null where the mean size is within the margin. Agreement between methods doesn't show that they're right.", "quantities": [{"quantity": "adsorption energy, in eV", "methods_and_checks": ["Plane-wave PAW DFT, with one adsorbate in a periodic slab's cell. A learned potential proposed the poses, r²SCAN+rVV10 relaxed the best, and the other functionals took its lowest structure, which they relaxed again on metals and left as it was elsewhere, so another form may be lower in them. Each value is for the lowest structure found in which the adsorbate stays whole, counted from the clean slab and the free adsorbate, and is negative for binding. A member that reacted in every start, or in effect in its lowest structure, is missing. Reactions weren't searched for and no barrier was calculated, so a member with no remark on a lower product may be only metastable too. Members can also differ in their cell, as each one's coverage shows, and unlike surfaces in their slab's thickness and in how fully they're ended. The methods beyond DFT are single points on r²SCAN+rVV10's structures. The RPA takes the whole slab and PBEsol's orbitals, and rSE adds renormalised single excitations. A CCSD(T)-corrected value is RPA+rSE's on the slab, or failing that r²SCAN+rVV10's, plus CCSD(T)'s difference from it on a capped cluster."], "members": [{"member": "4H-SiC(0001), with one OH on each top Si atom", "note": "1.0 per nm²; hydrogen-bonded; in r²SCAN+rVV10 its class is unchecked against measurements; in CCSD(T) its class is unchecked against measurements", "CCSD(T)-corrected": -0.39, "RPA+rSE": -0.44, "RPA": -0.3, "r²SCAN+rVV10": -0.48, "rev-vdW-DF2": -0.43, "RPBE-D3": -0.33, "HSE06-D3": -0.44, "ωB97M-V": -0.4}, {"member": "GaN(0001), with OH on three in four of the top Ga atoms and H₂O on the rest", "note": "1.0 per nm²; hydrogen-bonded, with 1 O–H bond of the slab opened; counted from a metastable form of the clean slab; in r²SCAN+rVV10 its class is unchecked against measurements; in RPA+rSE its class is unchecked against measurements", "RPA+rSE": -0.71, "RPA": -0.54, "r²SCAN+rVV10": -0.82, "rev-vdW-DF2": -0.75, "RPBE-D3": -0.65, "HSE06-D3": -0.77, "ωB97M-V": -0.63}, {"member": "hydroxylated wurtzite ZnO(0001), with 5.6 bridging OH per nm²", "note": "0.9 per nm²; O bonded to the surface's Zn at 2.02 Å, hydrogen-bonded, with 4 Zn–O bonds of the slab opened; in r²SCAN+rVV10 its class is unchecked against measurements; in RPA+rSE its class is unchecked against measurements", "RPA+rSE": -1.02, "RPA": -0.94, "r²SCAN+rVV10": -1.16, "rev-vdW-DF2": -1.1, "RPBE-D3": -1.22, "HSE06-D3": -1.19, "ωB97M-V": -1.05}], "agreement": {"margin": 0.05, "all methods": {"on_each_member's_sign": {"agree": 3, "disagree": 0}, "on_each_pair's_order": {"agree": 3, "disagree": 0}}, "RPA against RPA+rSE": {"on_each_member's_sign": {"agree": 3, "disagree": 0}, "on_each_pair's_order": {"agree": 3, "disagree": 0}, "mean_difference": 0.13, "mean_absolute_difference_as_percent_of_the_mean_size": 18.0, "mean_absolute_difference_in_changes_between_members_as_percent_of_their_mean_size": 15.5}, "r²SCAN+rVV10 against RPA+rSE": {"on_each_member's_sign": {"agree": 3, "disagree": 0}, "on_each_pair's_order": {"agree": 3, "disagree": 0}, "mean_difference": -0.0967, "mean_absolute_difference_as_percent_of_the_mean_size": 13.4, "mean_absolute_difference_in_changes_between_members_as_percent_of_their_mean_size": 17.2}, "rev-vdW-DF2 against RPA+rSE": {"on_each_member's_sign": {"agree": 3, "disagree": 0}, "on_each_pair's_order": {"agree": 3, "disagree": 0}, "mean_difference": -0.0367, "mean_absolute_difference_as_percent_of_the_mean_size": 6.0, "mean_absolute_difference_in_changes_between_members_as_percent_of_their_mean_size": 15.5}, "RPBE-D3 against RPA+rSE": {"on_each_member's_sign": {"agree": 3, "disagree": 0}, "on_each_pair's_order": {"agree": 3, "disagree": 0}, "mean_difference": -0.01, "mean_absolute_difference_as_percent_of_the_mean_size": 17.1, "mean_absolute_difference_in_changes_between_members_as_percent_of_their_mean_size": 53.4}, "HSE06-D3 against RPA+rSE": {"on_each_member's_sign": {"agree": 3, "disagree": 0}, "on_each_pair's_order": {"agree": 3, "disagree": 0}, "mean_difference": -0.0767, "mean_absolute_difference_as_percent_of_the_mean_size": 10.6, "mean_absolute_difference_in_changes_between_members_as_percent_of_their_mean_size": 29.3}, "ωB97M-V against RPA+rSE": {"on_each_member's_sign": {"agree": 3, "disagree": 0}, "on_each_pair's_order": {"agree": 3, "disagree": 0}, "mean_difference": 0.03, "mean_absolute_difference_as_percent_of_the_mean_size": 6.9, "mean_absolute_difference_in_changes_between_members_as_percent_of_their_mean_size": 19.0}}}]}